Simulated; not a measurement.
{"property": "local vibrational modes of a defect", "host": "polar orthorhombic HfO₂", "formula": "HfO2", "defect": "Mg on a site of Hf paired with N on a site of O", "symbol": "Mg_Hf–N_O", "charge": "+3", "space_group_of_the_host": "Pca2_1", "series": ["Local modes of N on a site of O paired with another defect, in polar orthorhombic HfO₂", "Local modes of Mg_Hf–N_O in polar orthorhombic HfO₂, by charge", "Local modes of Mg_Hf–N_O(+3) across hosts"], "method": "Every value is calculated by DFT, and not measured, in the plane-wave PAW program VASP 6.6.1, and is in the meta-GGA r²SCAN unless it's under another method's name. The cell has 96 sites, on the lattice of r²SCAN in our DFT code, with one mean-value k-point, a cutoff of 500 eV and the PAW files Hf_sv_GW, Mg, N_GW_new and O_GW_new. Its charge has a uniform background, and its forces no correction for that. Each run began with a rough one in PBEsol, from neutral atoms, whose mismatch in charge can set off a BRMIX warning there. The form and spin that it starts from were the lowest at this charge in HSE06, in a search of many sites, shapes and spins in our DFT code, on an earlier build, in which this charge is stable for some Fermi levels. That leaves out states whose carrier spreads into the host's bands. Such a search misses a lower form in about 4% of cases. r²SCAN relaxed that start, and moved the light atom (N#1) by ±0.02 Å along three axes. The other force constants began as the perfect supercell's in r²SCAN, with guessed springs for new bonds. Those that a local mode needs were then calculated, by further moves along it, until at least 95% of it lay along calculated moves. That analysis is by our own code. To compare methods, the screened hybrid HSE06 and the GGAs PBEsol and RPBE were each set to relax the defect in that cell, and to move it there along the highest of those modes, up to three (only the highest of a degenerate set), allowing for a small change in their shape. All keep that one lattice. Each method's own would change its values. There is no dispersion term, spin–orbit coupling, temperature or zero-point expansion of the lattice.", "lab_check": "For modes of heavier atoms, r²SCAN passed a check against 45 measured lines in semiconductors, with none in an oxide. It found no mode for one. Its harmonic values of the rest were 2.0% off on average and 9% at worst, and its changes between defects in one host were 8% off, with the right sign in 269 of the 270 that were over 3%. HSE06 was about 2% off, and PBEsol and RPBE 3 to 4% too low. Over both H and heavier atoms, 45 isotope shifts were 4.6% off. Most of the measured lines were read in abstracts, reviews and tables, and no mode in a gap of the host's bands was among them.", "known_error": "In 95 defects in oxides, nitrides and other crystals with wide gaps, a cell of about twice this size changed local modes by 0.5% on average and 2.6% at most, but for one that relaxed otherwise. A 2×2×2 k-mesh changed those of about 120 defects by 0.2% on average and 3% at most. Harder PAW files at 950 eV changed 115 defects' modes by 0.5% on average and 7% at most. Moving every atom changed three defects' by at most 0.2%. A mode near a band's edge can count as local in one cell and not in another, and one can be missed if it's weakly localised, above all in a gap, or if it lies mostly on a displaced neighbour. Under 1,000 cm⁻¹ HSE06's values, which come from its forces, are now and then rough. ", "definitions": "A local mode here lies outside the perfect crystal's phonon bands (over 1% above their top, or in a gap and 2.5% clear of them), and has at least 30% of its kinetic energy on the light atoms and their neighbours. The defect's other atoms may have modes of their own, which are given apart, and only where they were calculated and lie over 2% above the bands. The point group is that of the atoms within about 3 Å of the defect, to 0.05 Å. Modes that it makes degenerate are given as one, at their mean, since the cell's shape and its k-points can split them, and can lower the point group too. Wavenumbers are harmonic unless they're called anharmonic, and are for each element's commonest isotope. Whether a mode shows in infrared absorption or Raman scattering isn't calculated. A light atom's force constants and own wavenumbers are with every other atom held, along its three principal axes, and aren't lines of a spectrum. Its quartiles are those of the wavenumbers among which its kinetic energy along that axis is shared once all atoms move. Inside the host's bands these are rough, since they rest mostly on the perfect crystal's force constants, and are no sharp lines. A small v is a vacancy.", "structure_in_r²SCAN": {"shape": "One Mg lies 0.70 Å from a 7-fold site of Hf, with 6 O at 1.91 to 2.27 Å and 1 N at 2.43 Å. One N lies between the sites, with 2 O at 1.27 Å, 1 Hf at 2.37 Å and 1 Mg at 2.43 Å. A 3-fold site of O is empty, 2.65 Å from the Mg and 1.44 Å from the N. Those two atoms are 2.43 Å apart. Of the host's other atoms, these have drawn apart: Hf–O from 2.14 to 2.98 Å.", "point_group": "C1", "atoms_Å": {"N#1": "0.000 0.000 0.000", "O#2": "0.971 -0.117 -0.803", "O#3": "0.233 -0.542 1.121", "Hf#4": "-1.952 1.345 -0.133", "Mg#5": "0.964 -2.216 -0.221"}, "largest_force_left_eV/Å": 0.01}, "electrons_in_r²SCAN": {"net_spin_μB": 0, "least_gap_within_one_spin_at_the_k_point_eV": 1.39, "energies_of_other_net_spins_above_it_unrelaxed_eV": {"2 μB": 1.88}}, "top_of_the_host's_phonon_bands_in_r²SCAN": "786 cm⁻¹, from the force constants of a perfect cell of 144 sites. Those lack the long-range field of the longest longitudinal optical waves, which may lie higher, or in a gap. Without that field a gap among the optical bands can also close, and a mode in it then isn't listed.", "local_modes": [{"r²SCAN_wavenumber_cm⁻¹": 1293, "degeneracy": 1, "lies": "64% above the host's phonon bands", "shares_of_its_kinetic_energy": {"N#1": 0.56, "O#3": 0.22, "O#2": 0.22}, "moves_for_a_longest_of_1": {"N#1": "-0.85 0.47 -0.24", "O#2": "0.49 -0.11 -0.30", "O#3": "0.20 -0.27 0.49"}, "changes_of_bonds_with_those_moves": {"N#1–O#2": 1.12, "N#1–O#3": 1.15, "N#1–Hf#4": -0.98, "N#1–Mg#5": 0.78}, "isotopes_in_r²SCAN": [{"change": "¹⁵N in place of ¹⁴N at N#1", "wavenumber_cm⁻¹": 1269, "shift_cm⁻¹": -24.0}], "by_method_cm⁻¹": {"r²SCAN": 1293, "HSE06": 1419, "PBEsol": 1264, "RPBE": 1232}, "methods'_range_as_%_of_their_mean": 14.4}, {"r²SCAN_wavenumber_cm⁻¹": 1243, "degeneracy": 1, "lies": "58% above the host's phonon bands", "motion": "N#1 moves to and fro between O#2 and O#3, lengthening one distance as it shortens the other: an asymmetric stretch.", "shares_of_its_kinetic_energy": {"N#1": 0.62, "O#2": 0.19, "O#3": 0.18}, "moves_for_a_longest_of_1": {"N#1": "-0.36 -0.20 0.91", "O#2": "0.38 -0.02 -0.34", "O#3": "-0.08 0.22 -0.44"}, "changes_of_bonds_with_those_moves": {"N#1–O#2": 1.35, "N#1–O#3": -1.32, "N#1–Hf#4": -0.13}, "isotopes_in_r²SCAN": [{"change": "¹⁵N in place of ¹⁴N at N#1", "wavenumber_cm⁻¹": 1217, "shift_cm⁻¹": -26.0}], "by_method_cm⁻¹": {"r²SCAN": 1243, "HSE06": 1381, "PBEsol": 1232, "RPBE": 1188}, "methods'_range_as_%_of_their_mean": 15.3}, {"r²SCAN_wavenumber_cm⁻¹": 857, "degeneracy": 1, "lies": "9% above the host's phonon bands", "shares_of_its_kinetic_energy": {"O#2": 0.43, "O#3": 0.4, "N#1": 0.16}, "moves_for_a_longest_of_1": {"N#1": "0.57 -0.28 0.14", "O#2": "0.06 0.33 -0.94", "O#3": "-0.57 -0.12 0.77"}, "changes_of_bonds_with_those_moves": {"N#1–O#2": 0.24, "N#1–O#3": 0.28, "N#1–Hf#4": 0.64, "N#1–Mg#5": -0.49}, "isotopes_in_r²SCAN": [{"change": "¹⁵N in place of ¹⁴N at N#1", "wavenumber_cm⁻¹": 852, "shift_cm⁻¹": -4.9}], "by_method_cm⁻¹": {"r²SCAN": 857, "HSE06": 888, "PBEsol": 835, "RPBE": 826}, "methods'_range_as_%_of_their_mean": 7.3}], "light_atoms_in_r²SCAN": [{"atom": "N#1", "neighbours_Å": {"O#2": 1.265, "O#3": 1.267, "Hf#4": 2.374, "Mg#5": 2.426}, "principal_axes": [{"axis": "0.84 -0.48 0.26", "force_constant_eV/Å²": 55.3, "own_wavenumber_cm⁻¹": 1036, "quartiles_cm⁻¹": [390, 1290, 1290]}, {"axis": "0.39 0.19 -0.90", "force_constant_eV/Å²": 50.8, "own_wavenumber_cm⁻¹": 993, "quartiles_cm⁻¹": [210, 1240, 1240]}, {"axis": "-0.38 -0.86 -0.35", "force_constant_eV/Å²": 9.87, "own_wavenumber_cm⁻¹": 438, "quartiles_cm⁻¹": [360, 470, 490]}]}], "bonds_by_method_Å": {"mean from N#1 to O#2 and O#3": {"r²SCAN": 1.266, "HSE06": 1.245, "PBEsol": 1.272, "RPBE": 1.282}}, "host_crystal": {"primitive_cell_Å": ["0.0000 5.0301 0.0000", "0.0000 0.0000 5.0588", "5.2461 0.0000 0.0000"], "supercell_matrices": {"96 sites": [[0, 0, 2], [1, 2, 0], [-2, 0, 1]]}}, "run_times": ["r²SCAN relaxation, force constants and local modes, in VASP, in the small cell (96 atoms): 4,819 s on 16 vCPUs (AMD EPYC).", "HSE06 relaxation and displacements, in VASP, in the small cell (96 atoms): 7,476 s on 32 vCPUs (Intel Xeon).", "PBEsol relaxation and displacements, in VASP, in the small cell (96 atoms): 1,817 s on 16 vCPUs (AMD EPYC).", "RPBE relaxation and displacements, in VASP, in the small cell (96 atoms): 1,588 s on 16 vCPUs (AMD EPYC).", "r²SCAN single point at another spin, in VASP, in the small cell (96 atoms): 292 s on 32 vCPUs (Intel Xeon)."]}